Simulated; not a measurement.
{"material": "C2/m Nb₂Se(001) on P-6m2 InSe(0001)", "family": "metals on semiconductors and insulators", "design": {"substrate": "InSe P-6m2", "film": "Nb2Se", "fit": 1}, "method": "One abrupt interface between two stoichiometric slabs in vacuum, at 0 K, with the film strained to the substrate. Indices are on the axes of each space group's standard setting. Each crystal was relaxed beforehand in r²SCAN+rVV10 in VASP. The learned potential PET-MAD ranked its faces and endings, and with D3 chose the arrangement, and but for magnetic metals and some other magnets set the film's thinning and inner displacements and each slab's far face, which DFT holds as they are. r²SCAN+rVV10 in our DFT code (PAW, 480 eV, dipole correction) relaxed up to 6 Å on each side of the interface, and the same atoms of each slab alone, for up to three pairs of endings. The values are those of the pair with the highest work of separation less the cost of its two cuts, which is the potential's less what the bare slabs gain in DFT. Band edges are those of the unstrained bulk crystals in HSE06, plus any spin–orbit shift from r²SCAN in VASP, lined up by the atoms' potentials in each slab's middle, and followed to the interface along any field there.", "check_against_measurements": {"summary": "The barriers were compared with published measurements on 249 pairs, whatever face was measured and with a pair's two barriers related by its measured gap, and were 0.45 eV off for electrons and 0.53 for holes (root mean square), with the largest misses on wide gaps. Their differences between two substrates under one metal beat predicting none, though for electrons only narrowly without the gaps of over 5 eV, but those between two metals on one substrate didn't: they were 0.44 eV off against 0.38, though 70% of those measured at 0.2 eV or more had the right sign. The works were compared with those of 62 pairs, mostly from liquid drops on ceramics or glass and then raised by 28% (the median by which the solid metals' calculated surface energies exceed their liquids' measured surface tensions), and were 0.76 J/m² too high on average, most of all on nitrides, SiC and diamond, and their differences were worse than predicting none (1.04 against 0.54 J/m²). The dipole is unchecked. Where two metals' barriers were calculated to differ by 0.65 eV or more, the measured difference was typically a third of that, so a ranking of metals is the calculation's, and may not hold in real contacts. The 25 electron barriers that were calculated at 0.6 eV or less, with 1.5 eV or more for holes, were 0.5 eV too low on average. About a fifth of the library was added after this comparison: most of its magnets, ordered alloys and semimetals, every crystal of over 24 atoms, and those with Pr, Nd or a noble gas. Eleven electron barriers with those metals, seven of them Cr's, were then 0.77 eV off, or 0.43 without Cr on BN, which was 2.2 eV too low. Three more were stopped unfinished.", "properties": {"electron barrier": {"bar": "missed, with an error in a change of substrate of 0.63 eV, against a bar of 0.40 and 1.31 for predicting no change", "least_change_taken_as_resolved": "0.65 eV"}, "hole barrier": {"bar": "missed, with an error in a change of substrate of 0.80 eV, against a bar of 0.40 and 1.71 for predicting no change", "least_change_taken_as_resolved": "0.8 eV"}}, "failed": {"a barrier's change between two metals on one substrate": "an error of 0.44 eV, against a bar of 0.40 and 0.38 for predicting no change", "work of separation": "an error in a change of 1.04 J/m², against a bar of 0.45 and 0.54 for predicting no change"}}, "known_limit": "Against measurements of liquid metals on crystals with a gap, this method's works of separation did worse than predicting no change. They are those of ideal, clean faces, and can be many times the measured ones, above all on diamond, SiC and nitrides.", "warnings": ["Nothing tests how far the two crystals would react in time, or whether this interface could be grown. Other faces, endings or oxygen contents can give very different values."], "caution": "Some of these results are doubtful; see the notes after them.", "substrate": {"formula": "InSe", "space_group": "P-6m2", "lattice_lengths_A": [4.026, 4.026, 16.891], "face": "(0001)", "cells_in_the_ending": 1, "outer_planes_before_relaxing": "Se, In at 1.3 Å", "on_the_relaxed_bare_face": "each element's outermost atom lies at a depth of 0.0 Å for Se and 1.3 Å for In", "hse06_gap_eV": 1.1, "r2scan_rvv10_gap_without_spin_orbit_coupling_eV": 0.79, "spin_orbit_coupling_included": true, "bare_ionisation_energy_eV": 5.66, "bare_electron_affinity_eV": 4.56}, "film": {"formula": "Nb2Se", "space_group": "C2/m", "lattice_lengths_A": [13.995, 3.426, 9.312], "face": "(001)", "cells_in_the_ending": 1, "outer_planes_before_relaxing": "NbSe, Se at 0.6 Å, Nb₂ at 2.3 Å, Nb at 2.6 Å", "on_the_relaxed_bare_face": "each element's outermost atom lies at a depth of 0.0 Å for Se and 0.3 Å for Nb", "note": "The lattice lengths are the unstrained crystal's, and the bare levels the strained film's.", "bare_work_function_eV": 3.67}, "fit": "4 cells of Nb₂Se(001) on 7 of InSe(0001), with [010] along [1-100], in 98.3 Å² and 208 atoms; the film is strained by +1.8% and +0.7% in the plane and −0.9% along its normal", "values": {"electron_barrier_eV": -0.32, "hole_barrier_eV": 1.42, "work_of_separation_J_per_m2": 0.44, "shortest_distance_across_A": 2.94, "interface_dipole_eV": -0.57}, "standard_errors": {"electron_barrier_eV": 0.32, "hole_barrier_eV": 0.32, "interface_dipole_eV": 0.32}, "definitions": {"electron_barrier_eV": "The substrate's conduction edge less the Fermi level.", "hole_barrier_eV": "The Fermi level less the substrate's valence edge.", "work_of_separation_J_per_m2": "The energy to part the interface into two relaxed slabs, with the film still strained.", "shortest_distance_across_A": "The shortest distance between an atom of the substrate and one of the film.", "interface_dipole_eV": "How far joining raises the film's levels against the substrate's, from where a common vacuum level puts them.", "standard_errors": "Rough allowances for tied endings, a field in a slab, charge in r²SCAN's bands or a semimetal's gap on the k-mesh. They aren't statistical, and leave out the method's own error."}, "search": ["the learned potential PET-MAD, with D3's dispersion, relaxed 32 placings, and has a work of separation of 0.58 J/m² for this one", "InSe ends, before relaxing and in one cell of its face, in Se, In at 1.3 Å", "Nb₂Se ends, before relaxing and in one cell of its face, in NbSe, Se at 0.6 Å, Nb₂ at 2.3 Å, Nb at 2.6 Å"], "other_endings": [], "bonding": "shortest distance across 2.94 Å (Nb–Se, the film's atom first); contacts within 1.17 times their covalent radii and 0.7 Å of both atoms' shortest: Nb–Se 3.1 per nm² at 2.94–3.11 Å", "structure": {"cell_A": [[0.0, 6.973, 0.0], [-14.091, -3.487, 0.0], [0.0, 0.0, 64.0]], "symbols": "Se In In Se Se In In Se Se In In Se Se In In Se Se In In Se Se In In Se Se In In Se Se In In Se Se In In Se Se In In Se Se In In Se Se In In Se Se In In Se Se In In Se Se In In Se Se In In Se Se In In Se Se In In Se Se In In Se Se In In Se Se In In Se Se In In Se Se In In Se Se In In Se Se In In Se Se In In Se Se In In Se Se In In Se Nb Se Se Nb Nb Nb Nb Nb Nb Se Se Nb Nb Se Se Nb Nb Nb Nb Nb Nb Se Se Nb Nb Se Se Nb Nb Nb Nb Nb Nb Se Se Nb Nb Se Se Nb Nb Nb Nb Nb Nb Se Se Nb Nb Se Se Nb Nb Nb Nb Nb Nb Se Se Nb Nb Se Se Nb Nb Nb Nb Nb Nb Se Se Nb Nb Se Se Nb Nb Nb Nb Nb Nb Se Se Nb Nb Se Se Nb Nb Nb Nb Nb Nb Se Se Nb", "substrate_atoms": 112, "positions_from_the_learned_potential_A": [[-12.07, 0.01, 7.28], [-12.07, 2.33, 8.55], [-12.08, 2.32, 11.34], [-12.08, -0.0, 12.61], [-10.06, 1.16, 15.73], [-12.08, -0.0, 17.0], [-12.08, -0.0, 19.78], [-10.06, 1.16, 21.05], [-12.08, -0.0, 24.17], [-12.08, 2.32, 25.44], [-12.08, 2.32, 28.23], [-12.08, -0.0, 29.5], [-10.06, 1.16, 32.62], [-12.08, -0.01, 33.87], [-12.13, 0.09, 36.65], [-10.21, 1.36, 37.99], [-8.05, 0.01, 7.28], [-8.05, 2.33, 8.55], [-8.05, 2.32, 11.34], [-8.05, 0.0, 12.61], [-6.04, 1.16, 15.73], [-8.05, 0.0, 17.0], [-8.05, 0.0, 19.78], [-6.04, 1.16, 21.05], [-8.05, 0.0, 24.17], [-8.05, 2.32, 25.44], [-8.05, 2.32, 28.23], [-8.05, 0.0, 29.5], [-6.04, 1.16, 32.62], [-8.06, 0.01, 33.88], [-8.11, 0.05, 36.72], [-6.0, 1.04, 38.0], [-10.06, 3.49, 7.28], [-10.06, -1.16, 8.55], [-10.06, -1.16, 11.34], [-10.06, 3.49, 12.61], [-8.05, 4.65, 15.73], [-10.06, 3.49, 17.0], [-10.06, 3.49, 19.78], [-8.05, 4.65, 21.05], [-10.06, 3.49, 24.17], [-10.06, -1.16, 25.44], [-10.06, -1.16, 28.23], [-10.06, 3.49, 29.5], [-8.05, 4.65, 32.62], [-10.07, 3.49, 33.87], [-10.05, 3.64, 36.65], [-7.98, 4.67, 37.91], [-4.02, 0.01, 7.28], [-4.02, 2.33, 8.55], [-4.03, 2.32, 11.34], [-4.03, 0.0, 12.61], [-2.01, 1.16, 15.73], [-4.03, 0.0, 17.0], [-4.03, 0.0, 19.78], [-2.01, 1.16, 21.05], [-4.03, 0.0, 24.17], [-4.03, 2.32, 25.44], [-4.03, 2.32, 28.23], [-4.03, 0.0, 29.5], [-2.01, 1.16, 32.62], [-4.03, -0.02, 33.86], [-4.06, -0.18, 36.65], [-2.02, 1.03, 37.82], [-6.03, 3.49, 7.28], [-6.03, -1.16, 8.55], [-6.04, -1.16, 11.34], [-6.04, 3.49, 12.61], [-4.03, 4.65, 15.73], [-6.04, 3.49, 17.0], [-6.04, 3.49, 19.78], [-4.03, 4.65, 21.05], [-6.04, 3.49, 24.17], [-6.04, -1.16, 25.44], [-6.04, -1.16, 28.23], [-6.04, 3.49, 29.5], [-4.03, 4.65, 32.62], [-6.03, 3.49, 33.87], [-6.03, 3.37, 36.66], [-4.05, 4.45, 38.08], [-14.09, -3.48, 7.28], [-14.09, -1.16, 8.55], [-14.09, -1.16, 11.34], [0.0, 0.0, 12.61], [-12.08, -2.32, 15.73], [0.0, 0.0, 17.0], [0.0, 0.0, 19.78], [-12.08, -2.32, 21.05], [0.0, 0.0, 24.17], [-14.09, -1.16, 25.44], [-14.09, -1.16, 28.23], [0.0, 0.0, 29.5], [-12.08, -2.32, 32.62], [-14.07, -3.48, 33.88], [-13.98, 3.47, 36.7], [-11.96, -2.14, 38.09], [-2.01, 3.49, 7.28], [-2.01, 5.82, 8.55], [-2.01, 5.81, 11.34], [-2.01, 3.49, 12.61], [0.0, 4.65, 15.73], [-2.01, 3.49, 17.0], [-2.01, 3.49, 19.78], [0.0, 4.65, 21.05], [-2.01, 3.49, 24.17], [-2.01, 5.81, 25.44], [-2.01, 5.81, 28.23], [-2.01, 3.49, 29.5], [0.0, 4.65, 32.62], [-2.02, 3.5, 33.87], [-2.0, 3.42, 36.67], [-0.04, 4.65, 37.99], [-3.83, 5.5, 56.49], [-5.82, 3.76, 56.72], [-1.84, 3.76, 56.31], [-6.6, -1.47, 54.71], [-4.15, 3.77, 54.47], [-1.83, 5.5, 54.28], [-6.49, 3.78, 52.4], [-4.24, 5.53, 52.22], [-1.8, 3.75, 51.99], [-6.49, -1.47, 50.43], [-2.51, 5.52, 50.04], [-4.5, 3.77, 49.89], [-3.43, 5.48, 47.58], [-5.42, 3.73, 47.43], [-1.44, 3.75, 47.04], [-6.14, -1.46, 45.48], [-3.7, 3.74, 45.25], [-1.45, 5.49, 45.07], [-6.08, 3.78, 43.19], [-3.79, 5.53, 42.97], [-1.34, 3.77, 42.78], [-6.07, -1.46, 41.16], [-2.07, 5.55, 40.8], [-4.05, 3.84, 40.86], [-3.83, 2.02, 56.49], [-5.82, 0.27, 56.72], [-1.84, 0.27, 56.31], [-6.6, 2.02, 54.71], [-4.15, 0.28, 54.47], [-1.83, 2.02, 54.28], [-6.49, 0.29, 52.4], [-4.24, 2.04, 52.22], [-1.8, 0.26, 51.99], [-6.49, 2.02, 50.43], [-2.51, 2.04, 50.04], [-4.5, 0.29, 49.89], [-3.43, 2.0, 47.58], [-5.42, 0.25, 47.43], [-1.44, 0.26, 47.04], [-6.14, 2.02, 45.48], [-3.7, 0.25, 45.25], [-1.45, 2.01, 45.07], [-6.09, 0.28, 43.18], [-3.8, 2.03, 42.99], [-1.34, 0.28, 42.78], [-6.05, 2.07, 41.2], [-2.09, 2.07, 40.85], [-4.08, 0.31, 40.92], [-10.88, 3.76, 56.49], [-12.86, 2.02, 56.72], [-8.88, 2.02, 56.31], [-13.64, -3.21, 54.71], [-11.19, 2.02, 54.47], [-8.87, 3.76, 54.28], [-13.53, 2.04, 52.4], [-11.28, 3.78, 52.22], [-8.84, 2.01, 51.99], [-13.54, -3.21, 50.43], [-9.56, 3.78, 50.04], [-11.55, 2.03, 49.89], [-10.48, 3.74, 47.58], [-12.47, 1.99, 47.43], [-8.49, 2.01, 47.04], [-13.19, -3.2, 45.48], [-10.75, 1.99, 45.25], [-8.51, 3.74, 45.07], [-13.12, 1.96, 43.17], [-10.85, 3.7, 42.96], [-8.39, 1.98, 42.78], [-13.1, 3.66, 41.17], [-9.16, 3.68, 40.8], [-11.06, 1.87, 40.83], [-10.88, 0.27, 56.49], [-12.86, -1.47, 56.72], [-8.88, -1.47, 56.31], [-13.64, 0.27, 54.71], [-11.19, -1.46, 54.47], [-8.87, 0.28, 54.28], [-13.53, -1.45, 52.4], [-11.28, 0.3, 52.22], [-8.84, -1.48, 51.99], [-13.54, 0.28, 50.43], [-9.56, 0.29, 50.04], [-11.55, -1.46, 49.89], [-10.48, 0.25, 47.58], [-12.47, -1.5, 47.43], [-8.49, -1.48, 47.04], [-13.19, 0.28, 45.48], [-10.75, -1.49, 45.25], [-8.5, 0.26, 45.07], [-13.12, -1.52, 43.17], [-10.83, 0.22, 42.96], [-8.4, -1.53, 42.78], [-13.1, 0.21, 41.17], [-9.08, 0.16, 40.83], [-11.14, -1.55, 40.84]], "relaxed_positions_A": [[-12.07, 0.01, 7.28], [-12.07, 2.33, 8.55], [-12.08, 2.32, 11.34], [-12.08, 0.0, 12.61], [-10.06, 1.16, 15.73], [-12.08, 0.0, 17.0], [-12.08, 0.0, 19.78], [-10.06, 1.16, 21.05], [-12.08, 0.0, 24.17], [-12.08, 2.32, 25.44], [-12.08, 2.32, 28.23], [-12.08, 0.0, 29.5], [-10.06, 1.16, 32.62], [-12.08, -0.0, 33.86], [-12.12, 0.08, 36.64], [-10.2, 1.35, 37.96], [-8.05, 0.01, 7.28], [-8.05, 2.33, 8.55], [-8.05, 2.32, 11.34], [-8.05, 0.0, 12.61], [-6.04, 1.16, 15.73], [-8.05, 0.0, 17.0], [-8.05, 0.0, 19.78], [-6.04, 1.16, 21.05], [-8.05, 0.0, 24.17], [-8.05, 2.32, 25.44], [-8.05, 2.32, 28.23], [-8.05, 0.0, 29.5], [-6.04, 1.16, 32.62], [-8.06, 0.01, 33.89], [-8.12, 0.07, 36.7], [-6.01, 1.08, 37.95], [-10.06, 3.49, 7.28], [-10.06, -1.16, 8.55], [-10.06, -1.16, 11.34], [-10.06, 3.49, 12.61], [-8.05, 4.65, 15.73], [-10.06, 3.49, 17.0], [-10.06, 3.49, 19.78], [-8.05, 4.65, 21.05], [-10.06, 3.49, 24.17], [-10.06, -1.16, 25.44], [-10.06, -1.16, 28.23], [-10.06, 3.49, 29.5], [-8.05, 4.65, 32.62], [-10.07, 3.49, 33.86], [-10.06, 3.62, 36.64], [-8.0, 4.69, 37.88], [-4.02, 0.01, 7.28], [-4.02, 2.33, 8.55], [-4.03, 2.32, 11.34], [-4.03, 0.0, 12.61], [-2.01, 1.16, 15.73], [-4.03, 0.0, 17.0], [-4.03, 0.0, 19.78], [-2.01, 1.16, 21.05], [-4.03, 0.0, 24.17], [-4.03, 2.32, 25.44], [-4.03, 2.32, 28.23], [-4.03, 0.0, 29.5], [-2.01, 1.16, 32.62], [-4.03, -0.02, 33.86], [-4.07, -0.15, 36.65], [-2.03, 1.06, 37.81], [-6.03, 3.49, 7.28], [-6.03, -1.16, 8.55], [-6.04, -1.16, 11.34], [-6.04, 3.49, 12.61], [-4.03, 4.65, 15.73], [-6.04, 3.49, 17.0], [-6.04, 3.49, 19.78], [-4.03, 4.65, 21.05], [-6.04, 3.49, 24.17], [-6.04, -1.16, 25.44], [-6.04, -1.16, 28.23], [-6.04, 3.49, 29.5], [-4.03, 4.65, 32.62], [-6.03, 3.48, 33.87], [-6.03, 3.41, 36.66], [-4.05, 4.49, 38.06], [-14.09, -3.48, 7.28], [-14.09, -1.16, 8.55], [-14.09, -1.16, 11.34], [0.0, 0.0, 12.61], [-12.08, -2.32, 15.73], [0.0, 0.0, 17.0], [0.0, 0.0, 19.78], [-12.08, -2.32, 21.05], [0.0, 0.0, 24.17], [-14.09, -1.16, 25.44], [-14.09, -1.16, 28.23], [0.0, 0.0, 29.5], [-12.08, -2.32, 32.62], [-14.07, -3.48, 33.89], [-13.98, 3.5, 36.7], [-11.97, -2.16, 38.06], [-2.01, 3.49, 7.28], [-2.01, 5.82, 8.55], [-2.01, 5.81, 11.34], [-2.01, 3.49, 12.61], [0.0, 4.65, 15.73], [-2.01, 3.49, 17.0], [-2.01, 3.49, 19.78], [0.0, 4.65, 21.05], [-2.01, 3.49, 24.17], [-2.01, 5.81, 25.44], [-2.01, 5.81, 28.23], [-2.01, 3.49, 29.5], [0.0, 4.65, 32.62], [-2.02, 3.49, 33.88], [-2.02, 3.44, 36.67], [-0.03, 4.65, 37.95], [-3.85, 5.5, 56.52], [-5.84, 3.75, 56.75], [-1.86, 3.75, 56.34], [-6.62, -1.47, 54.74], [-4.16, 3.76, 54.5], [-1.85, 5.5, 54.31], [-6.5, 3.77, 52.43], [-4.26, 5.52, 52.25], [-1.82, 3.75, 52.03], [-6.51, -1.47, 50.46], [-2.53, 5.52, 50.07], [-4.52, 3.77, 49.92], [-3.45, 5.48, 47.61], [-5.44, 3.73, 47.46], [-1.46, 3.74, 47.07], [-6.16, -1.47, 45.51], [-3.72, 3.73, 45.28], [-1.47, 5.48, 45.1], [-6.07, 3.76, 43.21], [-3.79, 5.51, 43.03], [-1.33, 3.76, 42.84], [-6.08, -1.47, 41.18], [-2.05, 5.54, 40.82], [-4.04, 3.83, 40.92], [-3.85, 2.01, 56.52], [-5.84, 0.27, 56.75], [-1.86, 0.27, 56.34], [-6.62, 2.01, 54.74], [-4.16, 0.27, 54.5], [-1.85, 2.01, 54.31], [-6.5, 0.29, 52.43], [-4.26, 2.03, 52.25], [-1.82, 0.26, 52.03], [-6.51, 2.01, 50.46], [-2.53, 2.03, 50.07], [-4.52, 0.28, 49.92], [-3.45, 1.99, 47.61], [-5.44, 0.24, 47.46], [-1.46, 0.26, 47.07], [-6.16, 2.02, 45.51], [-3.72, 0.24, 45.28], [-1.47, 2.0, 45.1], [-6.07, 0.26, 43.2], [-3.79, 2.01, 43.04], [-1.33, 0.27, 42.84], [-6.04, 2.05, 41.23], [-2.08, 2.06, 40.87], [-4.05, 0.28, 40.97], [-10.9, 3.75, 56.52], [-12.88, 2.01, 56.75], [-8.9, 2.01, 56.34], [-13.66, -3.22, 54.74], [-11.21, 2.02, 54.5], [-8.89, 3.76, 54.31], [-13.55, 2.03, 52.43], [-11.3, 3.78, 52.25], [-8.86, 2.0, 52.03], [-13.56, -3.22, 50.46], [-9.58, 3.77, 50.07], [-11.57, 2.03, 49.92], [-10.49, 3.73, 47.61], [-12.49, 1.99, 47.46], [-8.51, 2.0, 47.07], [-13.21, -3.21, 45.51], [-10.77, 1.99, 45.28], [-8.52, 3.74, 45.1], [-13.11, 1.96, 43.2], [-10.84, 3.69, 43.02], [-8.37, 1.96, 42.84], [-13.1, 3.67, 41.2], [-9.13, 3.68, 40.83], [-11.06, 1.9, 40.9], [-10.9, 0.27, 56.52], [-12.88, -1.48, 56.75], [-8.9, -1.48, 56.34], [-13.66, 0.27, 54.74], [-11.21, -1.47, 54.5], [-8.89, 0.27, 54.31], [-13.55, -1.46, 52.43], [-11.3, 0.29, 52.25], [-8.86, -1.48, 52.03], [-13.56, 0.27, 50.46], [-9.58, 0.29, 50.07], [-11.57, -1.46, 49.92], [-10.49, 0.25, 47.61], [-12.49, -1.5, 47.46], [-8.51, -1.49, 47.07], [-13.21, 0.28, 45.51], [-10.77, -1.5, 45.28], [-8.52, 0.26, 45.09], [-13.11, -1.53, 43.19], [-10.83, 0.22, 43.02], [-8.38, -1.53, 42.83], [-13.08, 0.21, 41.2], [-9.09, 0.16, 40.84], [-11.11, -1.57, 40.91]], "largest_force_eV_per_A": 0.029}, "notes_on_the_results": {"warnings": ["The Fermi level has reached r²SCAN's own conduction band, whose carriers hold it back, so the barriers are less sure. The edges are read just behind the relaxed atoms.", "A negative barrier's size isn't reliable, since the edges were corrected after the charge had settled, and the k-mesh misses the band's extremum. It means that there is little or no barrier, and that the other is about the gap."]}, "run_times": ["structure search with the learned potential PET-MAD and D3 (208 atoms): 200 s on 16 vCPUs (AMD EPYC).", "r²SCAN+rVV10 potentials and edges of a bulk crystal in our DFT code (8 atoms): 7 s on 16 vCPUs (AMD EPYC).", "HSE06 band edges of a bulk crystal in our DFT code (8 atoms): 10 s on 16 vCPUs (AMD EPYC).", "r²SCAN+rVV10 relaxation of a slab in our DFT code (208 atoms): 607 s on 60 vCPUs (AMD EPYC).", "r²SCAN+rVV10 single point of a slab in our DFT code (208 atoms): 522 s on 60 vCPUs (Intel Xeon).", "r²SCAN+rVV10 relaxation of a slab in our DFT code, 2 runs (96 to 112 atoms): 192 to 246 s each on 16 vCPUs (Intel Xeon).", "r²SCAN+rVV10 single point of a slab in our DFT code, 2 runs (96 to 112 atoms): 140 to 477 s each on 16 vCPUs (Intel Xeon)."]}